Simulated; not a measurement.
{"film": "amorphous Ga–Zn oxide (Ga:Zn = 5:1)", "defect": "an added O₂ molecule", "method": "Plane-wave PAW DFT in our DFT code, at the one k-point (¼, ¼, ¼) and at the film's own fixed lattice. r²SCAN found the structures, with the middle of a smooth cutoff at 330 eV in the searches and then at 540 eV. HSE06, DD-PBE0 and HISS are single points at those structures, at 510 eV. DD-PBE0 has 1/ε∞ = 0.309 of exact exchange, by the film's calculated ε∞, and HISS is a double range-separated hybrid. An even number of electrons was relaxed without spin, and then tested for a lower magnetic state in r²SCAN, but not in the hybrids. \"HSE06, relaxed\" is no single point, but has each structure converged again in HSE06. At each charge DFT relaxed starting structures about the site. Where a first round of those gave a form of the wanted sort, with an even number of electrons, a learned potential proposed more. The lowest form of that sort was taken, which needn't be the lowest in the cell. Where hops were searched, it then settled, step by step, into any lower minimum that it reaches with its charge kept, either over less than 0.2 eV or, if that minimum is no hop away, by a way no higher than its lowest hop. The film wasn't annealed about it. The two added O stay bonded: as a molecule at 0, a superoxide at −1 and a peroxide at −2. Unlike other even forms, the molecule was relaxed with spin, as a triplet, and has to keep at least 1.4 of its spin of 2 on its own atoms. Two separate added O may lie lower, and so may the charge −4, as two oxide ions. The first starts lay within about 3.5 Å of the chosen O, and were followed wherever they relaxed to. No dispersion correction was added, which would lower a molecule's energy in the film. Its turning and rattling are treated as harmonic vibrations, which is crude in a wide void. A hop moves the defect by over 1.5 Å, or changes which anions are bonded to each other. It keeps its charge all the way, and in r²SCAN has a barrier back of at least 0.15 eV. Ways on which the charge leaves for a band weren't aimed at, and don't count. A hop may only cross the void that it's in, and leaving that can take several times as much, so the lowest doesn't show how mobile it is. It starts beside its cell's widest void, so the barriers to leaving that are probably higher than those between narrower places. Only the triplet's moves to other voids were aimed at, and at most sites only to those in which the molecule has at least 1.6 of its spin. That shuts out narrow voids, and any where it shares its spin with the film's O. A way counts if it keeps 1.4 at every minimum, though it may have less at a saddle. Splitting, or bonding to the film's O as a singlet, may be easier. A hop's barrier is r²SCAN's highest saddle over the start, with no zero-point energy or correction for images. Where it has several, those within 0.1 eV of that one were tested too, and some lower ones, as where its prefactor is large. Its rate adds the waiting time over any of them that lengthens the wait by a quarter or more in some method. An untested one may still be the slowest. A rate is along that one way, and counts no time in any minimum but the start. A hop's end may fall further. A single hop may be undone, so these aren't the activation energies of diffusion. Rates are from harmonic transition-state theory with quantum modes and no thermal expansion, times Skodje and Truhlar's tunnelling factor for a parabolic barrier. A prefactor is one saddle's rate divided by exp(−barrier/kT), so it includes the zero-point energy, which the barrier leaves out. Every method's rate has r²SCAN's prefactor, in which any other mode within 15 cm⁻¹ of zero counts as 15. A hop is a site's lowest of its sort in r²SCAN, even where the defect would sooner ionise. A site has no value where none of that sort was converged, and may have none where its search suggests a lower one, so those that have one needn't be typical. Nor has it one in a method in which the hop is shallow, with a filled level at its start or a counted saddle over the conduction edge or within 0.3 eV of it. Of a site's hops that end with the same sort of bonds among anions, only the lowest counts, and none does where a lower way was left unjoined. Two sites that lead to one form and hop count once. Each quantity is over the sites that have it in all the methods shown, if there are at least four, and a method that lacks over a fifth of its sites isn't shown. Any groups are by the metals about the defect's anion at the start.", "film's_making": "The film is modelled by 8 cubic, periodic and stoichiometric cells of 174 atoms, with no surface and no hydrogen of their own. A learned potential cooled each from a melt, at 10 K/ps from 1,900 to 700 K, at no pressure. r²SCAN relaxed the cells to zero pressure, though a cube keeps a shear stress of about 1 GPa, and aged them: it put a vacancy (neutral, and +2) or a proton at each O, or a hydride beside each metal atom, relaxed, undid that and relaxed again, and kept any form that was over 0.04 eV lower with no O–O or metal–metal bond. A wider search can still find lower ones. A sputtered or ALD film isn't made so, and its structure may differ.", "known_errors": {"hops": "At 14 sites of seven such defects in two compositions, r²SCAN's search was repeated with about twice the starts and paths. Two, of F and Cl in an O's place, found lower starts and hadn't ended. Of the others' 14 lowest barriers, eight stayed within 0.05 eV, and six fell, by 3 to 23%, so a lower hop is often missed. Converged again in cells four times as large, in r²SCAN at the lower cutoff, 13 barriers moved by 0.06 eV (root mean square; 4% of their mean), and one of them by about 20%. Another, which moves 26 atoms, didn't converge there. At the same structures, 94 r²SCAN barriers, none of them O₂'s, differed in VASP by 0.05 eV (root mean square; 4% of their mean), and the oxide ion's by 9%. Against the RPA at the same structures, 131 barriers of F, Cl, N₂ and the oxide ion differed by 8% in r²SCAN, 4% in HSE06, 5% in DD-PBE0 and 14% in HISS (root mean squares, over their mean of 1.3 eV). These defects' prefactors weren't tested, and nor was the harmonic approximation."}, "lab_check": {"hops": "We know of no measured barrier or rate that is surely this defect's, so these values are unchecked."}, "density_g/cm³": 5.2, "sites": "8 in 8 cells, each an O that was chosen beside its cell's widest void", "sites_at_which_a_hop_was_found,_by_charge": {"0": 8}, "the barrier of the lowest hop found at charge 0 (O₂ moves to another place), in eV": {"sites": 7, "mean": {"r²SCAN": 1.71, "HSE06": 1.85, "DD-PBE0": 1.89, "HISS": 1.98, "HSE06, relaxed": 1.83}, "standard_deviation": {"r²SCAN": 0.86, "HSE06": 0.97, "DD-PBE0": 1.0, "HISS": 1.07, "HSE06, relaxed": 0.94}, "least": {"r²SCAN": 0.42, "HSE06": 0.41, "DD-PBE0": 0.42, "HISS": 0.46, "HSE06, relaxed": 0.42}, "most": {"r²SCAN": 3.03, "HSE06": 3.36, "DD-PBE0": 3.45, "HISS": 3.68, "HSE06, relaxed": 3.28}, "note": "At 7 of them, in some method and with electrons at the conduction edge, the defect may sooner change its charge."}, "log10 of the rate per second of the lowest hop found at charge 0 (O₂ moves to another place), at 100 °C": {"sites": 7, "mean": {"r²SCAN": -10.5, "HSE06": -12.4, "DD-PBE0": -12.9, "HISS": -14.2, "HSE06, relaxed": -12.1}, "standard_deviation": {"r²SCAN": 11.5, "HSE06": 12.8, "DD-PBE0": 13.2, "HISS": 14.1, "HSE06, relaxed": 12.4}}, "log10 of the rate per second of the lowest hop found at charge 0 (O₂ moves to another place), at 250 °C": {"sites": 7, "mean": {"r²SCAN": -4.0, "HSE06": -5.3, "DD-PBE0": -5.6, "HISS": -6.6, "HSE06, relaxed": -5.0}, "standard_deviation": {"r²SCAN": 8.2, "HSE06": 9.1, "DD-PBE0": 9.4, "HISS": 10.0, "HSE06, relaxed": 8.9}}, "log10 of the rate per second of the lowest hop found at charge 0 (O₂ moves to another place), at 400 °C": {"sites": 7, "mean": {"r²SCAN": -0.3, "HSE06": -1.4, "DD-PBE0": -1.6, "HISS": -2.3, "HSE06, relaxed": -1.2}, "standard_deviation": {"r²SCAN": 6.4, "HSE06": 7.1, "DD-PBE0": 7.3, "HISS": 7.8, "HSE06, relaxed": 6.9}}}